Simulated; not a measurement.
{"property": "local vibrational modes of a defect", "host": "zinc-blende ZnSe", "formula": "ZnSe", "defect": "an interstitial H", "symbol": "H_i", "charge": "-1", "space_group_of_the_host": "F-43m", "series": ["Local modes of an interstitial atom in zinc-blende ZnSe", "Local modes of H_i in zinc-blende ZnSe, by charge", "Local modes of H_i(-1) across hosts"], "method": "Every value is calculated by DFT, and not measured, in the plane-wave PAW program VASP 6.6.1, and is in the meta-GGA r²SCAN unless it's under another method's name. The cell has 64 sites, on the lattice of r²SCAN in our DFT code, with a shifted 2×2×2 k-mesh, a cutoff of 500 eV and the PAW files H_GW, Se_GW and Zn_GW. Its charge has a uniform background, and its forces no correction for that. Each run began with a rough one in PBEsol, from neutral atoms, whose mismatch in charge can set off a BRMIX warning there. The form and spin that it starts from were the lowest at this charge in HSE06, in a search of many sites, shapes and spins in our DFT code, on an earlier build, in which this charge is stable for some Fermi levels. That leaves out states whose carrier spreads into the host's bands. Such a search misses a lower form in about 4% of cases. r²SCAN relaxed that start, and moved the light atom (H#1) by ±0.02 Å along three axes. The other force constants began as the perfect supercell's in r²SCAN, with guessed springs for new bonds. Those that a local mode needs were then calculated, by further moves along it, until at least 95% of it lay along calculated moves. That analysis is by our own code. To compare methods, r²SCAN, the screened hybrid HSE06 and the GGAs PBEsol and RPBE were each set to relax the defect in a cell of 64 sites with one k-point, and to move it there along the highest of those modes, up to three (only the highest of a degenerate set), allowing for a small change in their shape. All keep that one lattice. Each method's own would change its values. There is no dispersion term, spin–orbit coupling, temperature or zero-point expansion of the lattice.", "lab_check": "For modes of H, r²SCAN passed a check against 43 measured lines, mostly stretches, in Si, Ge, III–V and II–VI compounds and oxides. Taking the anharmonic fundamental where one is given, it was 3.3% off on average and 12% at worst, and its changes between defects in one host were 15% off, with the right sign in all 61 that were over 3%. Ten of those stretches have only a harmonic value, which was 5% too high on average. With the same anharmonic shifts, HSE06 was about 4% off (mostly too high), PBEsol 6% (mostly too low) and RPBE 3%. Over both H and heavier atoms, 45 isotope shifts were 4.6% off. Most of the measured lines were read in abstracts, reviews and tables, and no mode in a gap of the host's bands was among them.", "known_error": "No larger cell was tried in this host. In silicon, a cell of this size with this k-mesh mostly gave wavenumbers up to 3% lower than one of 216 sites, and another structure for H beside Pt or Ag. Harder PAW files at 950 eV changed 115 defects' modes by 0.5% on average and 7% at most. Moving every atom changed three defects' by at most 0.2%. A mode near a band's edge can count as local in one cell and not in another, and one can be missed if it's weakly localised, above all in a gap, or if it lies mostly on a displaced neighbour. Under 1,000 cm⁻¹ HSE06's values, which come from its forces, are now and then rough. ", "definitions": "A local mode here lies outside the perfect crystal's phonon bands (over 1% above their top, or in a gap and 2.5% clear of them), and has at least 30% of its kinetic energy on the light atoms and their neighbours. The defect's other atoms may have modes of their own, which are given apart, and only where they were calculated and lie over 2% above the bands. The point group is that of the atoms within about 3 Å of the defect, to 0.05 Å. Modes that it makes degenerate are given as one, at their mean, since the cell's shape and its k-points can split them, and can lower the point group too. Wavenumbers are harmonic unless they're called anharmonic, and are for each element's commonest isotope. Whether a mode shows in infrared absorption or Raman scattering isn't calculated. A light atom's force constants and own wavenumbers are with every other atom held, along its three principal axes, and aren't lines of a spectrum. Its quartiles are those of the wavenumbers among which its kinetic energy along that axis is shared once all atoms move. Inside the host's bands these are rough, since they rest mostly on the perfect crystal's force constants, and are no sharp lines. A small v is a vacancy.", "notes": ["In the search r²SCAN preferred a somewhat different structure, so in r²SCAN this one may be metastable."], "structure_in_r²SCAN": {"shape": "One H lies between the sites, with 2 Zn at 1.74 Å.", "point_group": "C2v", "atoms_Å": {"H#1": "0.000 0.000 0.000", "Zn#2": "1.036 -0.937 -1.036", "Zn#3": "-1.038 -0.942 1.037"}, "largest_force_left_eV/Å": 0.006}, "electrons_in_r²SCAN": {"net_spin_μB": 0, "least_gap_within_one_spin_at_the_k_point_eV": 2.56, "energies_of_other_net_spins_above_it_unrelaxed_with_64_sites_and_one_k_point_eV": {"2 μB": 2.65}}, "top_of_the_host's_phonon_bands_in_r²SCAN": "248 cm⁻¹, from the force constants of a perfect cell of 216 sites. Those lack the long-range field of the longest longitudinal optical waves, which may lie higher, or in a gap. Without that field a gap among the optical bands can also close, and a mode in it then isn't listed.", "local_modes": [{"r²SCAN_wavenumber_cm⁻¹": 1338, "degeneracy": 1, "lies": "438% above the host's phonon bands", "motion": "H#1 moves to and fro between Zn#2 and Zn#3, lengthening one distance as it shortens the other: an asymmetric stretch.", "shares_of_its_kinetic_energy": {"H#1": 0.99}, "moves_for_a_longest_of_1": {"H#1": "-0.71 0.02 0.71"}, "changes_of_bonds_with_those_moves": {"H#1–Zn#2": 0.86, "H#1–Zn#3": -0.83}, "direction_of_H#1's_move": "1° from a ⟨110⟩ direction", "isotopes_in_r²SCAN": [{"change": "D in place of H at H#1", "wavenumber_cm⁻¹": 949, "shift_cm⁻¹": -388.9, "ratio_of_H's_to_D's": 1.41}], "by_method_with_64_sites_and_one_k_point_cm⁻¹": {"r²SCAN": 1356, "HSE06": 1327, "PBEsol": 1291, "RPBE": 1259}, "methods'_range_as_%_of_their_mean": 7.5}, {"r²SCAN_wavenumber_cm⁻¹": 1096, "degeneracy": 1, "lies": "341% above the host's phonon bands", "shares_of_its_kinetic_energy": {"H#1": 0.99}, "moves_for_a_longest_of_1": {"H#1": "0.02 1.00 -0.02"}, "changes_of_bonds_with_those_moves": {"H#1–Zn#2": 0.52, "H#1–Zn#3": 0.57}, "direction_of_H#1's_move": "1° from a ⟨100⟩ direction", "isotopes_in_r²SCAN": [{"change": "D in place of H at H#1", "wavenumber_cm⁻¹": 780, "shift_cm⁻¹": -316.7, "ratio_of_H's_to_D's": 1.406}], "by_method_with_64_sites_and_one_k_point_cm⁻¹": {"r²SCAN": 1079, "HSE06": 1064, "PBEsol": 1022, "RPBE": 1028}, "methods'_range_as_%_of_their_mean": 5.4}, {"r²SCAN_wavenumber_cm⁻¹": 751, "degeneracy": 1, "lies": "202% above the host's phonon bands", "motion": "H#1 moves across its bonds to Zn#2 and Zn#3: a bend, or wag.", "shares_of_its_kinetic_energy": {"H#1": 0.99}, "moves_for_a_longest_of_1": {"H#1": "0.71 0.00 0.71"}, "direction_of_H#1's_move": "0° from a ⟨110⟩ direction", "isotopes_in_r²SCAN": [{"change": "D in place of H at H#1", "wavenumber_cm⁻¹": 535, "shift_cm⁻¹": -216.7, "ratio_of_H's_to_D's": 1.405}], "by_method_with_64_sites_and_one_k_point_cm⁻¹": {"r²SCAN": 759, "HSE06": 750, "PBEsol": 707, "RPBE": 715}, "methods'_range_as_%_of_their_mean": 7.0}], "light_atoms_in_r²SCAN": [{"atom": "H#1", "neighbours_Å": {"Zn#2": 1.739, "Zn#3": 1.744}, "angle_between_them_°": 115, "principal_axes": [{"axis": "0.71 -0.02 -0.71", "force_constant_eV/Å²": 6.6, "own_wavenumber_cm⁻¹": 1334, "quartiles_cm⁻¹": [1340, 1340, 1340]}, {"axis": "-0.02 -1.00 0.02", "force_constant_eV/Å²": 4.41, "own_wavenumber_cm⁻¹": 1091, "quartiles_cm⁻¹": [1100, 1100, 1100]}, {"axis": "0.71 0.00 0.71", "force_constant_eV/Å²": 2.07, "own_wavenumber_cm⁻¹": 747, "quartiles_cm⁻¹": [750, 750, 750]}], "harmonic_zero_point_energy_saved_by_D_meV": 57}], "bonds_by_method_with_64_sites_and_one_k_point_Å": {"mean from H#1 to Zn#2 and Zn#3": {"r²SCAN": 1.741, "HSE06": 1.764, "PBEsol": 1.755, "RPBE": 1.769}}, "host_crystal": {"primitive_cell_Å": ["2.8333 -2.8333 0.0000", "-2.8333 0.0000 -2.8333", "2.8333 2.8333 0.0000"], "supercell_matrices": {"64 sites": [[-2, 0, 2], [-2, 0, -2], [-2, -4, -2]]}}, "run_times": ["r²SCAN relaxation, force constants and local modes, in VASP, in the small cell, on a 2×2×2 k-mesh (65 atoms): 3,686 s on 32 vCPUs (Intel Xeon).", "r²SCAN relaxation and displacements, in VASP, in the small cell (65 atoms): 3,068 s on 16 vCPUs (AMD EPYC).", "HSE06 relaxation and displacements, in VASP, in the small cell (65 atoms): 2,765 s on 32 vCPUs (Intel Xeon).", "PBEsol relaxation and displacements, in VASP, in the small cell (65 atoms): 642 s on 16 vCPUs (AMD EPYC).", "RPBE relaxation and displacements, in VASP, in the small cell (65 atoms): 1,200 s on 16 vCPUs (AMD EPYC).", "r²SCAN single point at another spin, in VASP, in the small cell (65 atoms): 167 s on 32 vCPUs (AMD EPYC)."]}